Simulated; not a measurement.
{"series": "The (41-53) twin boundary in WC type crystals", "what_changes": "the crystal", "about": "These values are gathered from the members' own records, and the series may have further members that aren't given here. A pair of members is compared in the methods that have both. The methods disagree on it if two put it in opposite orders, each by more than any stated margin, and it's otherwise too close to tell if one is within that margin. Signs are counted likewise. A percentage is null where the mean size is within the margin. Agreement between methods doesn't show that they're right.", "quantities": [{"quantity": "the boundary's energy, in J/m²"}, {"quantity": "the work of separation, in J/m²"}, {"quantity": "the excess volume, in Å³/Å²", "methods_and_checks": ["DFT at 0 K in the DFT code, on the lowest form that a search with potentials found, but for any that was set aside. r²SCAN relaxed it, and PBEsol and RPBE are single points, scaled to their own bulk volumes. The boundary has the crystal's own composition. The parted faces keep the boundary's repeat, with no larger reconstruction, and may keep part of the boundary. A larger repeat or a further search may find a weaker cut. Our energies of conducting compounds' boundaries have no lab check, as we found no usable measurement."], "members": [{"member": "MoP", "r²SCAN": 0.31}, {"member": "TaN", "note": "Few or none of the search's random starts led straight to this form, so a lower one may well exist. ", "r²SCAN": 0.77}, {"member": "WC", "r²SCAN": 0.22}]}]}